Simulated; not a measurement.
{"series": "Thermal ALD on Ti₅Si₃(0001) with SiH4 and then H2", "what_changes": "the metal's precursor", "about": "These values are gathered from the members' own records, and the series may have further members that aren't given here. A pair of members is compared in the methods that have both. The methods disagree on it if two put it in opposite orders, each by more than any stated margin, and it's otherwise too close to tell if one is within that margin. Signs are counted likewise. A percentage is null where the mean size is within the margin. Agreement between methods doesn't show that they're right.", "quantities": [{"quantity": "the lowest temperature at which the film grows, limited or not, in K", "methods_and_checks": ["Our own mean-field simulations of thermal ALD on one face of the film, every 25 °C from 50 to 650 °C, with rate constants from plane-wave DFT: rev-vdW-DF2's structures and vibrations, and each functional's single points. Doses are 10 Pa of the precursor for 2 s and 100 Pa of each co-reactant for 10 s. optB88-vdW is close kin to rev-vdW-DF2, and RPBE has no dispersion, which can give a molecule a false barrier to landing. The model has only the film's own surface and buries free carbon only where a quantity says so, so it can miss the decomposition that ends a real window. It assumes that by-products never return, so that an uphill cycle can run, that a dose of Si or B limits itself, and that just one layer of a compound film can react in a cycle, and mixes freely. It also assumes that H and a co-reactant's own species don't crowd the precursor's, though in DFT's layers they do. Many windows rest on that, so a note gives rev-vdW-DF2's value with shared crowding where it differs. Each cycle has its own list of steps, whose choice can change a carbon-bearing precursor's growth hundreds of times, and decide whether there is any. A full layer can jam, since a step's products need their whole size in it, which can give a false lack of growth. Growth can be very sensitive to those sizes: making one residue 7% smaller cut one cycle's a hundredfold, and giving fragments that differ only in H their own sizes, in place of one, moved some onsets by over 200 K, in several functionals alike. Growth counts as the film's where it's near its composition, the precursor doesn't go on depositing with its residues, and no one foreign solid stays favoured, with over one atom a nm² of its foreign elements on the face, through all the doses (in unlimited growth, the precursor's) of the last cycle, or of most of the last ones where they swing. One usually is after some dose, so a real film may be impure. Growth doesn't count as self-limited where a longer dose of the precursor, or of a co-reactant with Al or Zn, was found to raise the deposit steeply, to several layers. All four functionals put every checked deposition from a halide, a carbonyl or RuO4 too far uphill, by about half of its enthalpy's mean size, so a lack of growth, or etching, may be false even where they agree. This model missed our pass mark against published processes (70% of each outcome right, and temperatures within 50 K, better than guessing their median and 75% in order). So did an earlier version, whose cases guided its changes. It ran at its own doses, on flat faces, and is fitted to no case, but wasn't built blind to any. Growth counted, self-limited or not, at any temperature that the paper tried, unless one foreign solid stayed favoured. The figures are rev-vdW-DF2's. Its new cases are too few for a pass. Of 6 processes that grew the metal, it grew it in 3, but all of those are just old cases with one more dose. In 6 that grew an oxide or a nitride, it grew no metal, but nothing else either. For 7 precursors, its temperatures of decomposition were a mean 219 K from the published ones (42% of the absolute temperature; +162 K with its sign), or 120 K (23%; +40 K) if their carbon can become graphite, against 85 K for guessing their median. Many of the published ones are only upper bounds, and one is disputed. On the old cases, which are no test of the changes, it grew the metal in 19 of the 24 that did (RPBE in 4, and rev-vdW-DF2 in 2 if every adsorbate crowds every other), and wrongly in 3 of the 11 that didn't. It was off by 78 K (16%; +58 K) in 18 lowest reported temperatures of growth, against 47 K for guessing, and by 267 K (50%; +255 K) in 8 of decomposition, or 126 K (24%; +37 K) with graphite, against 86 K. Temperatures outside 50 to 650 °C count as those ends, and without graphite 9 of the 15 precursors didn't decompose below 650 °C. Most of the processes that grew the metal burn the ligands of Ru, Rh or Ir, and none confirms the model's growth from a chloride, or of a silicide or an aluminide. The model also missed our pass mark on published processes for Co, Cu, Ni, Pt, W and four nitrides, with no silicide or aluminide among them. They were listed beforehand, but the model was then changed after runs on closely related cycles, and a few weren't calculated. In rev-vdW-DF2 it grew the metal in 13 of 15 that did (7 if every adsorbate crowds every other, and 4 in RPBE), though two of those were only a Cu precursor's own decomposition. The count stayed at 13 until more of nitrogen's steps were added, which made it 14, but that came after these results had been seen, so the gain is no test. It grew the metal in just 2 of 12 more that had been set aside as poorer tests. It grew a conducting nitride in 2 of 10 that did, and only from 450 °C. Of 28 that gave an oxide, another nitride or nothing, it wrongly grew the conductor in 11 (4 with that crowding), and nothing in 14. With O₂ or O₃ as the only co-reactant, all 12 processes of Co, Cu, Ni and W really gave oxides, but it gave the metal in 7. It was off by a mean 122 K (23% of the absolute temperature; +89 K with its sign) in 11 lowest reported temperatures of growth, most of all on the nitrides, against 79 K for guessing their median. In 11 temperatures of decomposition, many only bounds and none on Cu or Ni, it was off by 264 K (51%; +264 K), or 135 K (26%; +84 K) with graphite, against 66 K. Those figures count as 650 °C the 2 that didn't grow below that, and the 7 that didn't decompose (1 with graphite)."], "members": [{"member": "Ti(C6H6)2", "note": "None up to 923 K in rev-vdW-DF2, r²SCAN+rVV10, optB88-vdW and RPBE. With shared crowding, 573 K. The cycles already deposit from 448 K in RPBE (solid TiH2), and only the favouring of that solid keeps this from counting. How much of it would form wasn't calculated. Any metal from the precursor by itself grows at this compound face's rates, though it would soon cover the face, so such growth may be false. The precursor's carbon has no sink in the model's main runs, so any that stays shuts the face, and limits the growth by assumption. A lack of deposition by the precursor alone, or a window's upper end, is therefore no sign that it's stable. In the other limit, if its carbon can also become graphite with no barrier, which may be too easy, the precursor alone still stops up to 650 °C in rev-vdW-DF2. Other residues, or fragments that don't reach bare C, can still shut the face, so that is no sign of stability either. Growth counts as self-limited at 200 °C in RPBE, though it's unlimited at a lower temperature. Only thresholds tell the two apart, so it may still rise in step with the dose."}, {"member": "Ti(CH3)2Cp2", "note": "None up to 923 K in rev-vdW-DF2, r²SCAN+rVV10, optB88-vdW and RPBE. The precursor's carbon has no sink in the model's main runs, so any that stays shuts the face, and limits the growth by assumption. A lack of deposition by the precursor alone, or a window's upper end, is therefore no sign that it's stable. In the other limit, if its carbon can also become graphite with no barrier, which may be too easy, the precursor alone still stops up to 650 °C in rev-vdW-DF2. Other residues, or fragments that don't reach bare C, can still shut the face, so that is no sign of stability either. Near or below the simulated amounts of C*, DFT's layers rebuild the face or react, so their saturation is unsure, and a real face may go on reacting."}, {"member": "Ti(CH3)Cl3", "note": "None up to 923 K in rev-vdW-DF2, r²SCAN+rVV10 and optB88-vdW. Any metal from the precursor by itself grows at this compound face's rates, though it would soon cover the face, so such growth may be false. The precursor's carbon has no sink in the model's main runs, so any that stays shuts the face, and limits the growth by assumption. A lack of deposition by the precursor alone, or a window's upper end, is therefore no sign that it's stable. In the other limit, if its carbon can also become graphite with no barrier, which may be too easy, the precursor alone first goes on depositing at 425 °C in rev-vdW-DF2. Only bare C atoms and chains become graphite, so any other fragments can jam the face, and delay that by over 100 K. TiCl3 leaves as fast as its vapour pressure in the model allows at 200 °C in r²SCAN+rVV10. That rate is an upper bound, and the pressure can be several powers of ten off, so any etching, onset or end of growth there is unsure. Near or below the simulated amounts of C*, DFT's layers rebuild the face or react, so their saturation is unsure, and a real face may go on reacting.", "RPBE": 448.0}, {"member": "Ti(CH3CH(CH3)O)4", "note": "None up to 923 K in rev-vdW-DF2, r²SCAN+rVV10, optB88-vdW and RPBE. The precursor's carbon has no sink in the model's main runs, so any that stays shuts the face, and limits the growth by assumption. A lack of deposition by the precursor alone, or a window's upper end, is therefore no sign that it's stable. In the other limit, if its carbon can also become graphite with no barrier, which may be too easy, the precursor alone still stops up to 650 °C in rev-vdW-DF2. Other residues, or fragments that don't reach bare C, can still shut the face, so that is no sign of stability either."}, {"member": "Ti(N(CH3)2)2Cl2", "note": "None up to 923 K in rev-vdW-DF2, r²SCAN+rVV10 and optB88-vdW. With shared crowding, 548 K. Any metal from the precursor by itself grows at this compound face's rates, though it would soon cover the face, so such growth may be false. The precursor's carbon has no sink in the model's main runs, so any that stays shuts the face, and limits the growth by assumption. A lack of deposition by the precursor alone, or a window's upper end, is therefore no sign that it's stable. In the other limit, if its carbon can also become graphite with no barrier, which may be too easy, the precursor alone first goes on depositing at 300 °C in rev-vdW-DF2. Only bare C atoms and chains become graphite, so any other fragments can jam the face, and delay that by over 100 K. At 275 °C in r²SCAN+rVV10 the cycles don't settle, but swing, and their mean is given. Such swings need the model's uniform layer, and may not be real.", "RPBE": 473.0}, {"member": "Ti(N(CH3)2)4", "note": "None up to 923 K in rev-vdW-DF2, r²SCAN+rVV10, optB88-vdW and RPBE. The precursor's carbon has no sink in the model's main runs, so any that stays shuts the face, and limits the growth by assumption. A lack of deposition by the precursor alone, or a window's upper end, is therefore no sign that it's stable. In the other limit, if its carbon can also become graphite with no barrier, which may be too easy, the precursor alone still stops up to 650 °C in rev-vdW-DF2. Other residues, or fragments that don't reach bare C, can still shut the face, so that is no sign of stability either."}, {"member": "TiCl4", "note": "None up to 923 K in rev-vdW-DF2, r²SCAN+rVV10 and optB88-vdW. In r²SCAN+rVV10 it may lie at a temperature above 673 K whose equations couldn't be integrated. TiCl3 leaves as fast as its vapour pressure in the model allows at 200 °C in rev-vdW-DF2; 225 °C in optB88-vdW. That rate is an upper bound, and the pressure can be several powers of ten off, so any etching, onset or end of growth there is unsure. Up to 400 °C the film is etched as TiCl3 in only some functionals (325 to 400 °C in RPBE), so that may be their error.", "RPBE": 473.0}, {"member": "TiCpCl3", "note": "None up to 923 K in rev-vdW-DF2, r²SCAN+rVV10, optB88-vdW and RPBE. The precursor's carbon has no sink in the model's main runs, so any that stays shuts the face, and limits the growth by assumption. A lack of deposition by the precursor alone, or a window's upper end, is therefore no sign that it's stable. In the other limit, if its carbon can also become graphite with no barrier, which may be too easy, the precursor alone still stops up to 650 °C in rev-vdW-DF2. Other residues, or fragments that don't reach bare C, can still shut the face, so that is no sign of stability either."}, {"member": "TiF4", "note": "None up to 923 K in rev-vdW-DF2, r²SCAN+rVV10 and optB88-vdW. With shared crowding, 473 K. TiF3 leaves as fast as its vapour pressure in the model allows at 375 to 500 °C in r²SCAN+rVV10; 325 to 400 °C in optB88-vdW. That rate is an upper bound, and the pressure can be several powers of ten off, so any etching, onset or end of growth there is unsure. Whether the film grows up to 400 °C in rev-vdW-DF2 is reversed if a metal atom can join or leave the film with one halogen, as at a kink. In rev-vdW-DF2 at 375 to 400 °C a dose converts or removes nearly all of the main solid in the one layer within reach, so with a deeper reach it might go on.", "RPBE": 473.0}, {"member": "TiI4", "note": "None up to 923 K in rev-vdW-DF2. TiI3 (which is assumed to be as volatile as TiBr3) leaves as fast as its vapour pressure in the model allows at 200 °C in r²SCAN+rVV10; 225 °C in optB88-vdW. That rate is an upper bound, and the pressure can be several powers of ten off, so any etching, onset or end of growth there is unsure. Up to 400 °C the film is etched as TiI3 (which is assumed to be as volatile as TiBr3) in only some functionals (400 °C in RPBE), so that may be their error. At 250 °C in r²SCAN+rVV10; 200 to 225 °C in optB88-vdW; 175 °C in RPBE the face grows under a layer of TiI3*, whose volatility is assumed and whose size is rough, so that growth may be false.", "r²SCAN+rVV10": 523.0, "optB88-vdW": 473.0, "RPBE": 448.0}]}, {"quantity": "the lowest temperature at which the precursor by itself goes on depositing its metal, or a carbide, nitride, oxide or phosphide of it, in K", "methods_and_checks": ["Our own mean-field simulations of thermal ALD on one face of the film, every 25 °C from 50 to 650 °C, with rate constants from plane-wave DFT: rev-vdW-DF2's structures and vibrations, and each functional's single points. Doses are 10 Pa of the precursor for 2 s and 100 Pa of each co-reactant for 10 s. optB88-vdW is close kin to rev-vdW-DF2, and RPBE has no dispersion, which can give a molecule a false barrier to landing. The model has only the film's own surface and buries free carbon only where a quantity says so, so it can miss the decomposition that ends a real window. It assumes that by-products never return, so that an uphill cycle can run, that a dose of Si or B limits itself, and that just one layer of a compound film can react in a cycle, and mixes freely. It also assumes that H and a co-reactant's own species don't crowd the precursor's, though in DFT's layers they do. Many windows rest on that, so a note gives rev-vdW-DF2's value with shared crowding where it differs. Each cycle has its own list of steps, whose choice can change a carbon-bearing precursor's growth hundreds of times, and decide whether there is any. A full layer can jam, since a step's products need their whole size in it, which can give a false lack of growth. Growth can be very sensitive to those sizes: making one residue 7% smaller cut one cycle's a hundredfold, and giving fragments that differ only in H their own sizes, in place of one, moved some onsets by over 200 K, in several functionals alike. Growth counts as the film's where it's near its composition, the precursor doesn't go on depositing with its residues, and no one foreign solid stays favoured, with over one atom a nm² of its foreign elements on the face, through all the doses (in unlimited growth, the precursor's) of the last cycle, or of most of the last ones where they swing. One usually is after some dose, so a real film may be impure. Growth doesn't count as self-limited where a longer dose of the precursor, or of a co-reactant with Al or Zn, was found to raise the deposit steeply, to several layers. All four functionals put every checked deposition from a halide, a carbonyl or RuO4 too far uphill, by about half of its enthalpy's mean size, so a lack of growth, or etching, may be false even where they agree. This model missed our pass mark against published processes (70% of each outcome right, and temperatures within 50 K, better than guessing their median and 75% in order). So did an earlier version, whose cases guided its changes. It ran at its own doses, on flat faces, and is fitted to no case, but wasn't built blind to any. Growth counted, self-limited or not, at any temperature that the paper tried, unless one foreign solid stayed favoured. The figures are rev-vdW-DF2's. Its new cases are too few for a pass. Of 6 processes that grew the metal, it grew it in 3, but all of those are just old cases with one more dose. In 6 that grew an oxide or a nitride, it grew no metal, but nothing else either. For 7 precursors, its temperatures of decomposition were a mean 219 K from the published ones (42% of the absolute temperature; +162 K with its sign), or 120 K (23%; +40 K) if their carbon can become graphite, against 85 K for guessing their median. Many of the published ones are only upper bounds, and one is disputed. On the old cases, which are no test of the changes, it grew the metal in 19 of the 24 that did (RPBE in 4, and rev-vdW-DF2 in 2 if every adsorbate crowds every other), and wrongly in 3 of the 11 that didn't. It was off by 78 K (16%; +58 K) in 18 lowest reported temperatures of growth, against 47 K for guessing, and by 267 K (50%; +255 K) in 8 of decomposition, or 126 K (24%; +37 K) with graphite, against 86 K. Temperatures outside 50 to 650 °C count as those ends, and without graphite 9 of the 15 precursors didn't decompose below 650 °C. Most of the processes that grew the metal burn the ligands of Ru, Rh or Ir, and none confirms the model's growth from a chloride, or of a silicide or an aluminide. The model also missed our pass mark on published processes for Co, Cu, Ni, Pt, W and four nitrides, with no silicide or aluminide among them. They were listed beforehand, but the model was then changed after runs on closely related cycles, and a few weren't calculated. In rev-vdW-DF2 it grew the metal in 13 of 15 that did (7 if every adsorbate crowds every other, and 4 in RPBE), though two of those were only a Cu precursor's own decomposition. The count stayed at 13 until more of nitrogen's steps were added, which made it 14, but that came after these results had been seen, so the gain is no test. It grew the metal in just 2 of 12 more that had been set aside as poorer tests. It grew a conducting nitride in 2 of 10 that did, and only from 450 °C. Of 28 that gave an oxide, another nitride or nothing, it wrongly grew the conductor in 11 (4 with that crowding), and nothing in 14. With O₂ or O₃ as the only co-reactant, all 12 processes of Co, Cu, Ni and W really gave oxides, but it gave the metal in 7. It was off by a mean 122 K (23% of the absolute temperature; +89 K with its sign) in 11 lowest reported temperatures of growth, most of all on the nitrides, against 79 K for guessing their median. In 11 temperatures of decomposition, many only bounds and none on Cu or Ni, it was off by 264 K (51%; +264 K), or 135 K (26%; +84 K) with graphite, against 66 K. Those figures count as 650 °C the 2 that didn't grow below that, and the 7 that didn't decompose (1 with graphite)."], "members": [{"member": "Ti(C6H6)2", "note": "No temperature can be given in rev-vdW-DF2, r²SCAN+rVV10 and optB88-vdW. With shared crowding, 523 K. Any metal from the precursor by itself grows at this compound face's rates, though it would soon cover the face, so such growth may be false. The precursor's carbon has no sink in the model's main runs, so any that stays shuts the face, and limits the growth by assumption. A lack of deposition by the precursor alone, or a window's upper end, is therefore no sign that it's stable. In the other limit, if its carbon can also become graphite with no barrier, which may be too easy, the precursor alone still stops up to 650 °C in rev-vdW-DF2. Other residues, or fragments that don't reach bare C, can still shut the face, so that is no sign of stability either.", "RPBE": 398.0}, {"member": "Ti(CH3)2Cp2", "note": "No temperature can be given in rev-vdW-DF2, r²SCAN+rVV10, optB88-vdW and RPBE. The precursor's carbon has no sink in the model's main runs, so any that stays shuts the face, and limits the growth by assumption. A lack of deposition by the precursor alone, or a window's upper end, is therefore no sign that it's stable. In the other limit, if its carbon can also become graphite with no barrier, which may be too easy, the precursor alone still stops up to 650 °C in rev-vdW-DF2. Other residues, or fragments that don't reach bare C, can still shut the face, so that is no sign of stability either. Near or below the simulated amounts of C*, DFT's layers rebuild the face or react, so their saturation is unsure, and a real face may go on reacting."}, {"member": "Ti(CH3)Cl3", "note": "With shared crowding, 548 K. Any metal from the precursor by itself grows at this compound face's rates, though it would soon cover the face, so such growth may be false. The precursor's carbon has no sink in the model's main runs, so any that stays shuts the face, and limits the growth by assumption. A lack of deposition by the precursor alone, or a window's upper end, is therefore no sign that it's stable. In the other limit, if its carbon can also become graphite with no barrier, which may be too easy, the precursor alone first goes on depositing at 425 °C in rev-vdW-DF2. Only bare C atoms and chains become graphite, so any other fragments can jam the face, and delay that by over 100 K. TiCl3 leaves as fast as its vapour pressure in the model allows at 200 °C in r²SCAN+rVV10. That rate is an upper bound, and the pressure can be several powers of ten off, so any etching, onset or end of growth there is unsure. Near or below the simulated amounts of C*, DFT's layers rebuild the face or react, so their saturation is unsure, and a real face may go on reacting.", "rev-vdW-DF2": 798.0, "r²SCAN+rVV10": 773.0, "optB88-vdW": 648.0, "RPBE": 598.0}, {"member": "Ti(CH3CH(CH3)O)4", "note": "No temperature can be given in rev-vdW-DF2, r²SCAN+rVV10, optB88-vdW and RPBE. The precursor's carbon has no sink in the model's main runs, so any that stays shuts the face, and limits the growth by assumption. A lack of deposition by the precursor alone, or a window's upper end, is therefore no sign that it's stable. In the other limit, if its carbon can also become graphite with no barrier, which may be too easy, the precursor alone still stops up to 650 °C in rev-vdW-DF2. Other residues, or fragments that don't reach bare C, can still shut the face, so that is no sign of stability either."}, {"member": "Ti(N(CH3)2)2Cl2", "note": "With shared crowding, 598 K. Any metal from the precursor by itself grows at this compound face's rates, though it would soon cover the face, so such growth may be false. The precursor's carbon has no sink in the model's main runs, so any that stays shuts the face, and limits the growth by assumption. A lack of deposition by the precursor alone, or a window's upper end, is therefore no sign that it's stable. In the other limit, if its carbon can also become graphite with no barrier, which may be too easy, the precursor alone first goes on depositing at 300 °C in rev-vdW-DF2. Only bare C atoms and chains become graphite, so any other fragments can jam the face, and delay that by over 100 K.", "rev-vdW-DF2": 573.0, "r²SCAN+rVV10": 623.0, "optB88-vdW": 598.0, "RPBE": 673.0}, {"member": "Ti(N(CH3)2)4", "note": "No temperature can be given in rev-vdW-DF2, r²SCAN+rVV10, optB88-vdW and RPBE. The precursor's carbon has no sink in the model's main runs, so any that stays shuts the face, and limits the growth by assumption. A lack of deposition by the precursor alone, or a window's upper end, is therefore no sign that it's stable. In the other limit, if its carbon can also become graphite with no barrier, which may be too easy, the precursor alone still stops up to 650 °C in rev-vdW-DF2. Other residues, or fragments that don't reach bare C, can still shut the face, so that is no sign of stability either."}, {"member": "TiCl4", "note": "None up to 923 K in rev-vdW-DF2, r²SCAN+rVV10, optB88-vdW and RPBE. In r²SCAN+rVV10 and RPBE it may lie at a temperature above 673 K whose equations couldn't be integrated."}, {"member": "TiCpCl3", "note": "No temperature can be given in rev-vdW-DF2, r²SCAN+rVV10, optB88-vdW and RPBE. The precursor's carbon has no sink in the model's main runs, so any that stays shuts the face, and limits the growth by assumption. A lack of deposition by the precursor alone, or a window's upper end, is therefore no sign that it's stable. In the other limit, if its carbon can also become graphite with no barrier, which may be too easy, the precursor alone still stops up to 650 °C in rev-vdW-DF2. Other residues, or fragments that don't reach bare C, can still shut the face, so that is no sign of stability either."}, {"member": "TiF4", "note": "None up to 923 K in rev-vdW-DF2, r²SCAN+rVV10, optB88-vdW and RPBE. TiF3 leaves as fast as its vapour pressure in the model allows at 375 to 400 °C in r²SCAN+rVV10; 325 to 350 °C in optB88-vdW. That rate is an upper bound, and the pressure can be several powers of ten off, so any etching, onset or end of growth there is unsure."}, {"member": "TiI4", "note": "None up to 923 K in rev-vdW-DF2, r²SCAN+rVV10, optB88-vdW and RPBE."}], "agreement": {"all methods but RPBE": {"on_each_member's_sign": {"agree": 2, "disagree": 0}, "on_each_pair's_order": {"agree": 1, "disagree": 0}}, "all methods": {"on_each_member's_sign": {"agree": 2, "disagree": 0}, "on_each_pair's_order": {"agree": 0, "disagree": 1}}, "r²SCAN+rVV10 against rev-vdW-DF2": {"on_each_member's_sign": {"agree": 2, "disagree": 0}, "on_each_pair's_order": {"agree": 1, "disagree": 0}, "mean_difference": 12.5, "mean_absolute_difference_as_percent_of_the_mean_size": 5.5, "mean_absolute_difference_in_changes_between_members_as_percent_of_their_mean_size": 33.3}, "optB88-vdW against rev-vdW-DF2": {"on_each_member's_sign": {"agree": 2, "disagree": 0}, "on_each_pair's_order": {"agree": 1, "disagree": 0}, "mean_difference": -62.5, "mean_absolute_difference_as_percent_of_the_mean_size": 12.8, "mean_absolute_difference_in_changes_between_members_as_percent_of_their_mean_size": 77.8}, "RPBE against rev-vdW-DF2": {"on_each_member's_sign": {"agree": 2, "disagree": 0}, "on_each_pair's_order": {"agree": 0, "disagree": 1}, "mean_absolute_difference_as_percent_of_the_mean_size": 21.9, "mean_absolute_difference_in_changes_between_members_as_percent_of_their_mean_size": 133.3}}}, {"quantity": "the lowest temperature at which one dose of the precursor by itself leaves a C atom a nm² in broken ligands, in K", "methods_and_checks": ["Our own mean-field simulations of thermal ALD on one face of the film, every 25 °C from 50 to 650 °C, with rate constants from plane-wave DFT: rev-vdW-DF2's structures and vibrations, and each functional's single points. Doses are 10 Pa of the precursor for 2 s and 100 Pa of each co-reactant for 10 s. optB88-vdW is close kin to rev-vdW-DF2, and RPBE has no dispersion, which can give a molecule a false barrier to landing. The model has only the film's own surface and buries free carbon only where a quantity says so, so it can miss the decomposition that ends a real window. It assumes that by-products never return, so that an uphill cycle can run, that a dose of Si or B limits itself, and that just one layer of a compound film can react in a cycle, and mixes freely. It also assumes that H and a co-reactant's own species don't crowd the precursor's, though in DFT's layers they do. Many windows rest on that, so a note gives rev-vdW-DF2's value with shared crowding where it differs. Each cycle has its own list of steps, whose choice can change a carbon-bearing precursor's growth hundreds of times, and decide whether there is any. A full layer can jam, since a step's products need their whole size in it, which can give a false lack of growth. Growth can be very sensitive to those sizes: making one residue 7% smaller cut one cycle's a hundredfold, and giving fragments that differ only in H their own sizes, in place of one, moved some onsets by over 200 K, in several functionals alike. Growth counts as the film's where it's near its composition, the precursor doesn't go on depositing with its residues, and no one foreign solid stays favoured, with over one atom a nm² of its foreign elements on the face, through all the doses (in unlimited growth, the precursor's) of the last cycle, or of most of the last ones where they swing. One usually is after some dose, so a real film may be impure. Growth doesn't count as self-limited where a longer dose of the precursor, or of a co-reactant with Al or Zn, was found to raise the deposit steeply, to several layers. All four functionals put every checked deposition from a halide, a carbonyl or RuO4 too far uphill, by about half of its enthalpy's mean size, so a lack of growth, or etching, may be false even where they agree. This model missed our pass mark against published processes (70% of each outcome right, and temperatures within 50 K, better than guessing their median and 75% in order). So did an earlier version, whose cases guided its changes. It ran at its own doses, on flat faces, and is fitted to no case, but wasn't built blind to any. Growth counted, self-limited or not, at any temperature that the paper tried, unless one foreign solid stayed favoured. The figures are rev-vdW-DF2's. Its new cases are too few for a pass. Of 6 processes that grew the metal, it grew it in 3, but all of those are just old cases with one more dose. In 6 that grew an oxide or a nitride, it grew no metal, but nothing else either. For 7 precursors, its temperatures of decomposition were a mean 219 K from the published ones (42% of the absolute temperature; +162 K with its sign), or 120 K (23%; +40 K) if their carbon can become graphite, against 85 K for guessing their median. Many of the published ones are only upper bounds, and one is disputed. On the old cases, which are no test of the changes, it grew the metal in 19 of the 24 that did (RPBE in 4, and rev-vdW-DF2 in 2 if every adsorbate crowds every other), and wrongly in 3 of the 11 that didn't. It was off by 78 K (16%; +58 K) in 18 lowest reported temperatures of growth, against 47 K for guessing, and by 267 K (50%; +255 K) in 8 of decomposition, or 126 K (24%; +37 K) with graphite, against 86 K. Temperatures outside 50 to 650 °C count as those ends, and without graphite 9 of the 15 precursors didn't decompose below 650 °C. Most of the processes that grew the metal burn the ligands of Ru, Rh or Ir, and none confirms the model's growth from a chloride, or of a silicide or an aluminide. The model also missed our pass mark on published processes for Co, Cu, Ni, Pt, W and four nitrides, with no silicide or aluminide among them. They were listed beforehand, but the model was then changed after runs on closely related cycles, and a few weren't calculated. In rev-vdW-DF2 it grew the metal in 13 of 15 that did (7 if every adsorbate crowds every other, and 4 in RPBE), though two of those were only a Cu precursor's own decomposition. The count stayed at 13 until more of nitrogen's steps were added, which made it 14, but that came after these results had been seen, so the gain is no test. It grew the metal in just 2 of 12 more that had been set aside as poorer tests. It grew a conducting nitride in 2 of 10 that did, and only from 450 °C. Of 28 that gave an oxide, another nitride or nothing, it wrongly grew the conductor in 11 (4 with that crowding), and nothing in 14. With O₂ or O₃ as the only co-reactant, all 12 processes of Co, Cu, Ni and W really gave oxides, but it gave the metal in 7. It was off by a mean 122 K (23% of the absolute temperature; +89 K with its sign) in 11 lowest reported temperatures of growth, most of all on the nitrides, against 79 K for guessing their median. In 11 temperatures of decomposition, many only bounds and none on Cu or Ni, it was off by 264 K (51%; +264 K), or 135 K (26%; +84 K) with graphite, against 66 K. Those figures count as 650 °C the 2 that didn't grow below that, and the 7 that didn't decompose (1 with graphite)."], "members": [{"member": "Ti(C6H6)2", "note": "Perhaps lower in rev-vdW-DF2, r²SCAN+rVV10, optB88-vdW and RPBE. Any metal from the precursor by itself grows at this compound face's rates, though it would soon cover the face, so such growth may be false. The precursor's carbon has no sink in the model's main runs, so any that stays shuts the face, and limits the growth by assumption. A lack of deposition by the precursor alone, or a window's upper end, is therefore no sign that it's stable. In the other limit, if its carbon can also become graphite with no barrier, which may be too easy, the precursor alone still stops up to 650 °C in rev-vdW-DF2. Other residues, or fragments that don't reach bare C, can still shut the face, so that is no sign of stability either.", "rev-vdW-DF2": 323.0, "r²SCAN+rVV10": 323.0, "optB88-vdW": 323.0, "RPBE": 323.0}, {"member": "Ti(CH3)2Cp2", "note": "None up to 923 K in RPBE. Perhaps lower in rev-vdW-DF2, r²SCAN+rVV10 and optB88-vdW. With shared crowding, 348 K. The precursor's carbon has no sink in the model's main runs, so any that stays shuts the face, and limits the growth by assumption. A lack of deposition by the precursor alone, or a window's upper end, is therefore no sign that it's stable. In the other limit, if its carbon can also become graphite with no barrier, which may be too easy, the precursor alone still stops up to 650 °C in rev-vdW-DF2. Other residues, or fragments that don't reach bare C, can still shut the face, so that is no sign of stability either. Near or below the simulated amounts of C*, DFT's layers rebuild the face or react, so their saturation is unsure, and a real face may go on reacting.", "rev-vdW-DF2": 323.0, "r²SCAN+rVV10": 323.0, "optB88-vdW": 323.0}, {"member": "Ti(CH3)Cl3", "note": "Perhaps lower in rev-vdW-DF2, r²SCAN+rVV10, optB88-vdW and RPBE. Any metal from the precursor by itself grows at this compound face's rates, though it would soon cover the face, so such growth may be false. The precursor's carbon has no sink in the model's main runs, so any that stays shuts the face, and limits the growth by assumption. A lack of deposition by the precursor alone, or a window's upper end, is therefore no sign that it's stable. In the other limit, if its carbon can also become graphite with no barrier, which may be too easy, the precursor alone first goes on depositing at 425 °C in rev-vdW-DF2. Only bare C atoms and chains become graphite, so any other fragments can jam the face, and delay that by over 100 K. TiCl3 leaves as fast as its vapour pressure in the model allows at 200 °C in r²SCAN+rVV10. That rate is an upper bound, and the pressure can be several powers of ten off, so any etching, onset or end of growth there is unsure. Near or below the simulated amounts of C*, DFT's layers rebuild the face or react, so their saturation is unsure, and a real face may go on reacting.", "rev-vdW-DF2": 323.0, "r²SCAN+rVV10": 323.0, "optB88-vdW": 323.0, "RPBE": 323.0}, {"member": "Ti(CH3CH(CH3)O)4", "note": "None up to 923 K in RPBE. Perhaps lower in rev-vdW-DF2, r²SCAN+rVV10 and optB88-vdW. The precursor's carbon has no sink in the model's main runs, so any that stays shuts the face, and limits the growth by assumption. A lack of deposition by the precursor alone, or a window's upper end, is therefore no sign that it's stable. In the other limit, if its carbon can also become graphite with no barrier, which may be too easy, the precursor alone still stops up to 650 °C in rev-vdW-DF2. Other residues, or fragments that don't reach bare C, can still shut the face, so that is no sign of stability either.", "rev-vdW-DF2": 323.0, "r²SCAN+rVV10": 323.0, "optB88-vdW": 323.0}, {"member": "Ti(N(CH3)2)2Cl2", "note": "Perhaps lower in rev-vdW-DF2, r²SCAN+rVV10, optB88-vdW and RPBE. Any metal from the precursor by itself grows at this compound face's rates, though it would soon cover the face, so such growth may be false. The precursor's carbon has no sink in the model's main runs, so any that stays shuts the face, and limits the growth by assumption. A lack of deposition by the precursor alone, or a window's upper end, is therefore no sign that it's stable. In the other limit, if its carbon can also become graphite with no barrier, which may be too easy, the precursor alone first goes on depositing at 300 °C in rev-vdW-DF2. Only bare C atoms and chains become graphite, so any other fragments can jam the face, and delay that by over 100 K.", "rev-vdW-DF2": 323.0, "r²SCAN+rVV10": 323.0, "optB88-vdW": 323.0, "RPBE": 323.0}, {"member": "Ti(N(CH3)2)4", "note": "None up to 923 K in RPBE. Perhaps lower in rev-vdW-DF2, r²SCAN+rVV10 and optB88-vdW. The precursor's carbon has no sink in the model's main runs, so any that stays shuts the face, and limits the growth by assumption. A lack of deposition by the precursor alone, or a window's upper end, is therefore no sign that it's stable. In the other limit, if its carbon can also become graphite with no barrier, which may be too easy, the precursor alone still stops up to 650 °C in rev-vdW-DF2. Other residues, or fragments that don't reach bare C, can still shut the face, so that is no sign of stability either.", "rev-vdW-DF2": 323.0, "r²SCAN+rVV10": 323.0, "optB88-vdW": 323.0}, {"member": "TiCpCl3", "note": "Perhaps lower in rev-vdW-DF2, r²SCAN+rVV10, optB88-vdW and RPBE. The precursor's carbon has no sink in the model's main runs, so any that stays shuts the face, and limits the growth by assumption. A lack of deposition by the precursor alone, or a window's upper end, is therefore no sign that it's stable. In the other limit, if its carbon can also become graphite with no barrier, which may be too easy, the precursor alone still stops up to 650 °C in rev-vdW-DF2. Other residues, or fragments that don't reach bare C, can still shut the face, so that is no sign of stability either.", "rev-vdW-DF2": 323.0, "r²SCAN+rVV10": 323.0, "optB88-vdW": 323.0, "RPBE": 323.0}], "agreement": {"all methods but RPBE": {"on_each_member's_sign": {"agree": 7, "disagree": 0}, "on_each_pair's_order": {"agree": 0, "disagree": 0, "too_close_to_tell": 21}}, "all methods": {"on_each_member's_sign": {"agree": 7, "disagree": 0}, "on_each_pair's_order": {"agree": 0, "disagree": 0, "too_close_to_tell": 21}}, "r²SCAN+rVV10 against rev-vdW-DF2": {"on_each_member's_sign": {"agree": 7, "disagree": 0}, "on_each_pair's_order": {"agree": 0, "disagree": 0, "too_close_to_tell": 21}, "mean_difference": 0.0, "mean_absolute_difference_as_percent_of_the_mean_size": 0.0, "mean_absolute_difference_in_changes_between_members_as_percent_of_their_mean_size": null}, "optB88-vdW against rev-vdW-DF2": {"on_each_member's_sign": {"agree": 7, "disagree": 0}, "on_each_pair's_order": {"agree": 0, "disagree": 0, "too_close_to_tell": 21}, "mean_difference": 0.0, "mean_absolute_difference_as_percent_of_the_mean_size": 0.0, "mean_absolute_difference_in_changes_between_members_as_percent_of_their_mean_size": null}, "RPBE against rev-vdW-DF2": {"on_each_member's_sign": {"agree": 4, "disagree": 0}, "on_each_pair's_order": {"agree": 0, "disagree": 0, "too_close_to_tell": 6}, "mean_difference": 0.0, "mean_absolute_difference_as_percent_of_the_mean_size": 0.0, "mean_absolute_difference_in_changes_between_members_as_percent_of_their_mean_size": null}}}, {"quantity": "the lowest temperature at which the precursor by itself goes on depositing if its carbon can also become graphite with no barrier, in K", "methods_and_checks": ["Our own mean-field simulations of thermal ALD on one face of the film, every 25 °C from 50 to 650 °C, with rate constants from plane-wave DFT: rev-vdW-DF2's structures and vibrations, and each functional's single points. Doses are 10 Pa of the precursor for 2 s and 100 Pa of each co-reactant for 10 s. optB88-vdW is close kin to rev-vdW-DF2, and RPBE has no dispersion, which can give a molecule a false barrier to landing. The model has only the film's own surface and buries free carbon only where a quantity says so, so it can miss the decomposition that ends a real window. It assumes that by-products never return, so that an uphill cycle can run, that a dose of Si or B limits itself, and that just one layer of a compound film can react in a cycle, and mixes freely. It also assumes that H and a co-reactant's own species don't crowd the precursor's, though in DFT's layers they do. Many windows rest on that, so a note gives rev-vdW-DF2's value with shared crowding where it differs. Each cycle has its own list of steps, whose choice can change a carbon-bearing precursor's growth hundreds of times, and decide whether there is any. A full layer can jam, since a step's products need their whole size in it, which can give a false lack of growth. Growth can be very sensitive to those sizes: making one residue 7% smaller cut one cycle's a hundredfold, and giving fragments that differ only in H their own sizes, in place of one, moved some onsets by over 200 K, in several functionals alike. Growth counts as the film's where it's near its composition, the precursor doesn't go on depositing with its residues, and no one foreign solid stays favoured, with over one atom a nm² of its foreign elements on the face, through all the doses (in unlimited growth, the precursor's) of the last cycle, or of most of the last ones where they swing. One usually is after some dose, so a real film may be impure. Growth doesn't count as self-limited where a longer dose of the precursor, or of a co-reactant with Al or Zn, was found to raise the deposit steeply, to several layers. All four functionals put every checked deposition from a halide, a carbonyl or RuO4 too far uphill, by about half of its enthalpy's mean size, so a lack of growth, or etching, may be false even where they agree. This model missed our pass mark against published processes (70% of each outcome right, and temperatures within 50 K, better than guessing their median and 75% in order). So did an earlier version, whose cases guided its changes. It ran at its own doses, on flat faces, and is fitted to no case, but wasn't built blind to any. Growth counted, self-limited or not, at any temperature that the paper tried, unless one foreign solid stayed favoured. The figures are rev-vdW-DF2's. Its new cases are too few for a pass. Of 6 processes that grew the metal, it grew it in 3, but all of those are just old cases with one more dose. In 6 that grew an oxide or a nitride, it grew no metal, but nothing else either. For 7 precursors, its temperatures of decomposition were a mean 219 K from the published ones (42% of the absolute temperature; +162 K with its sign), or 120 K (23%; +40 K) if their carbon can become graphite, against 85 K for guessing their median. Many of the published ones are only upper bounds, and one is disputed. On the old cases, which are no test of the changes, it grew the metal in 19 of the 24 that did (RPBE in 4, and rev-vdW-DF2 in 2 if every adsorbate crowds every other), and wrongly in 3 of the 11 that didn't. It was off by 78 K (16%; +58 K) in 18 lowest reported temperatures of growth, against 47 K for guessing, and by 267 K (50%; +255 K) in 8 of decomposition, or 126 K (24%; +37 K) with graphite, against 86 K. Temperatures outside 50 to 650 °C count as those ends, and without graphite 9 of the 15 precursors didn't decompose below 650 °C. Most of the processes that grew the metal burn the ligands of Ru, Rh or Ir, and none confirms the model's growth from a chloride, or of a silicide or an aluminide. The model also missed our pass mark on published processes for Co, Cu, Ni, Pt, W and four nitrides, with no silicide or aluminide among them. They were listed beforehand, but the model was then changed after runs on closely related cycles, and a few weren't calculated. In rev-vdW-DF2 it grew the metal in 13 of 15 that did (7 if every adsorbate crowds every other, and 4 in RPBE), though two of those were only a Cu precursor's own decomposition. The count stayed at 13 until more of nitrogen's steps were added, which made it 14, but that came after these results had been seen, so the gain is no test. It grew the metal in just 2 of 12 more that had been set aside as poorer tests. It grew a conducting nitride in 2 of 10 that did, and only from 450 °C. Of 28 that gave an oxide, another nitride or nothing, it wrongly grew the conductor in 11 (4 with that crowding), and nothing in 14. With O₂ or O₃ as the only co-reactant, all 12 processes of Co, Cu, Ni and W really gave oxides, but it gave the metal in 7. It was off by a mean 122 K (23% of the absolute temperature; +89 K with its sign) in 11 lowest reported temperatures of growth, most of all on the nitrides, against 79 K for guessing their median. In 11 temperatures of decomposition, many only bounds and none on Cu or Ni, it was off by 264 K (51%; +264 K), or 135 K (26%; +84 K) with graphite, against 66 K. Those figures count as 650 °C the 2 that didn't grow below that, and the 7 that didn't decompose (1 with graphite)."], "members": [{"member": "Ti(C6H6)2", "note": "No temperature can be given in rev-vdW-DF2, r²SCAN+rVV10 and optB88-vdW. With shared crowding, 523 K. Any metal from the precursor by itself grows at this compound face's rates, though it would soon cover the face, so such growth may be false. The precursor's carbon has no sink in the model's main runs, so any that stays shuts the face, and limits the growth by assumption. A lack of deposition by the precursor alone, or a window's upper end, is therefore no sign that it's stable. In the other limit, if its carbon can also become graphite with no barrier, which may be too easy, the precursor alone still stops up to 650 °C in rev-vdW-DF2. Other residues, or fragments that don't reach bare C, can still shut the face, so that is no sign of stability either.", "RPBE": 398.0}, {"member": "Ti(CH3)2Cp2", "note": "No temperature can be given in rev-vdW-DF2, r²SCAN+rVV10, optB88-vdW and RPBE. The precursor's carbon has no sink in the model's main runs, so any that stays shuts the face, and limits the growth by assumption. A lack of deposition by the precursor alone, or a window's upper end, is therefore no sign that it's stable. In the other limit, if its carbon can also become graphite with no barrier, which may be too easy, the precursor alone still stops up to 650 °C in rev-vdW-DF2. Other residues, or fragments that don't reach bare C, can still shut the face, so that is no sign of stability either. Near or below the simulated amounts of C*, DFT's layers rebuild the face or react, so their saturation is unsure, and a real face may go on reacting."}, {"member": "Ti(CH3)Cl3", "note": "With shared crowding, 548 K. Any metal from the precursor by itself grows at this compound face's rates, though it would soon cover the face, so such growth may be false. The precursor's carbon has no sink in the model's main runs, so any that stays shuts the face, and limits the growth by assumption. A lack of deposition by the precursor alone, or a window's upper end, is therefore no sign that it's stable. In the other limit, if its carbon can also become graphite with no barrier, which may be too easy, the precursor alone first goes on depositing at 425 °C in rev-vdW-DF2. Only bare C atoms and chains become graphite, so any other fragments can jam the face, and delay that by over 100 K. TiCl3 leaves as fast as its vapour pressure in the model allows at 200 °C in r²SCAN+rVV10. That rate is an upper bound, and the pressure can be several powers of ten off, so any etching, onset or end of growth there is unsure. Near or below the simulated amounts of C*, DFT's layers rebuild the face or react, so their saturation is unsure, and a real face may go on reacting.", "rev-vdW-DF2": 698.0, "r²SCAN+rVV10": 723.0, "optB88-vdW": 648.0, "RPBE": 598.0}, {"member": "Ti(CH3CH(CH3)O)4", "note": "No temperature can be given in rev-vdW-DF2, r²SCAN+rVV10, optB88-vdW and RPBE. The precursor's carbon has no sink in the model's main runs, so any that stays shuts the face, and limits the growth by assumption. A lack of deposition by the precursor alone, or a window's upper end, is therefore no sign that it's stable. In the other limit, if its carbon can also become graphite with no barrier, which may be too easy, the precursor alone still stops up to 650 °C in rev-vdW-DF2. Other residues, or fragments that don't reach bare C, can still shut the face, so that is no sign of stability either."}, {"member": "Ti(N(CH3)2)2Cl2", "note": "With shared crowding, 598 K. Any metal from the precursor by itself grows at this compound face's rates, though it would soon cover the face, so such growth may be false. The precursor's carbon has no sink in the model's main runs, so any that stays shuts the face, and limits the growth by assumption. A lack of deposition by the precursor alone, or a window's upper end, is therefore no sign that it's stable. In the other limit, if its carbon can also become graphite with no barrier, which may be too easy, the precursor alone first goes on depositing at 300 °C in rev-vdW-DF2. Only bare C atoms and chains become graphite, so any other fragments can jam the face, and delay that by over 100 K.", "rev-vdW-DF2": 573.0, "r²SCAN+rVV10": 623.0, "optB88-vdW": 598.0, "RPBE": 673.0}, {"member": "Ti(N(CH3)2)4", "note": "No temperature can be given in rev-vdW-DF2, r²SCAN+rVV10, optB88-vdW and RPBE. The precursor's carbon has no sink in the model's main runs, so any that stays shuts the face, and limits the growth by assumption. A lack of deposition by the precursor alone, or a window's upper end, is therefore no sign that it's stable. In the other limit, if its carbon can also become graphite with no barrier, which may be too easy, the precursor alone still stops up to 650 °C in rev-vdW-DF2. Other residues, or fragments that don't reach bare C, can still shut the face, so that is no sign of stability either."}, {"member": "TiCpCl3", "note": "No temperature can be given in rev-vdW-DF2, r²SCAN+rVV10, optB88-vdW and RPBE. The precursor's carbon has no sink in the model's main runs, so any that stays shuts the face, and limits the growth by assumption. A lack of deposition by the precursor alone, or a window's upper end, is therefore no sign that it's stable. In the other limit, if its carbon can also become graphite with no barrier, which may be too easy, the precursor alone still stops up to 650 °C in rev-vdW-DF2. Other residues, or fragments that don't reach bare C, can still shut the face, so that is no sign of stability either."}], "agreement": {"all methods but RPBE": {"on_each_member's_sign": {"agree": 2, "disagree": 0}, "on_each_pair's_order": {"agree": 1, "disagree": 0}}, "all methods": {"on_each_member's_sign": {"agree": 2, "disagree": 0}, "on_each_pair's_order": {"agree": 0, "disagree": 1}}, "r²SCAN+rVV10 against rev-vdW-DF2": {"on_each_member's_sign": {"agree": 2, "disagree": 0}, "on_each_pair's_order": {"agree": 1, "disagree": 0}, "mean_difference": 37.5, "mean_absolute_difference_as_percent_of_the_mean_size": 5.9, "mean_absolute_difference_in_changes_between_members_as_percent_of_their_mean_size": 20.0}, "optB88-vdW against rev-vdW-DF2": {"on_each_member's_sign": {"agree": 2, "disagree": 0}, "on_each_pair's_order": {"agree": 1, "disagree": 0}, "mean_difference": -12.5, "mean_absolute_difference_as_percent_of_the_mean_size": 5.9, "mean_absolute_difference_in_changes_between_members_as_percent_of_their_mean_size": 60.0}, "RPBE against rev-vdW-DF2": {"on_each_member's_sign": {"agree": 2, "disagree": 0}, "on_each_pair's_order": {"agree": 0, "disagree": 1}, "mean_difference": 0.0, "mean_absolute_difference_as_percent_of_the_mean_size": 15.7, "mean_absolute_difference_in_changes_between_members_as_percent_of_their_mean_size": 160.0}}}, {"quantity": "the width of the film's window of self-limited growth up to 400 °C, in K (25 for each temperature in it)", "methods_and_checks": ["Our own mean-field simulations of thermal ALD on one face of the film, every 25 °C from 50 to 650 °C, with rate constants from plane-wave DFT: rev-vdW-DF2's structures and vibrations, and each functional's single points. Doses are 10 Pa of the precursor for 2 s and 100 Pa of each co-reactant for 10 s. optB88-vdW is close kin to rev-vdW-DF2, and RPBE has no dispersion, which can give a molecule a false barrier to landing. The model has only the film's own surface and buries free carbon only where a quantity says so, so it can miss the decomposition that ends a real window. It assumes that by-products never return, so that an uphill cycle can run, that a dose of Si or B limits itself, and that just one layer of a compound film can react in a cycle, and mixes freely. It also assumes that H and a co-reactant's own species don't crowd the precursor's, though in DFT's layers they do. Many windows rest on that, so a note gives rev-vdW-DF2's value with shared crowding where it differs. Each cycle has its own list of steps, whose choice can change a carbon-bearing precursor's growth hundreds of times, and decide whether there is any. A full layer can jam, since a step's products need their whole size in it, which can give a false lack of growth. Growth can be very sensitive to those sizes: making one residue 7% smaller cut one cycle's a hundredfold, and giving fragments that differ only in H their own sizes, in place of one, moved some onsets by over 200 K, in several functionals alike. Growth counts as the film's where it's near its composition, the precursor doesn't go on depositing with its residues, and no one foreign solid stays favoured, with over one atom a nm² of its foreign elements on the face, through all the doses (in unlimited growth, the precursor's) of the last cycle, or of most of the last ones where they swing. One usually is after some dose, so a real film may be impure. Growth doesn't count as self-limited where a longer dose of the precursor, or of a co-reactant with Al or Zn, was found to raise the deposit steeply, to several layers. All four functionals put every checked deposition from a halide, a carbonyl or RuO4 too far uphill, by about half of its enthalpy's mean size, so a lack of growth, or etching, may be false even where they agree. This model missed our pass mark against published processes (70% of each outcome right, and temperatures within 50 K, better than guessing their median and 75% in order). So did an earlier version, whose cases guided its changes. It ran at its own doses, on flat faces, and is fitted to no case, but wasn't built blind to any. Growth counted, self-limited or not, at any temperature that the paper tried, unless one foreign solid stayed favoured. The figures are rev-vdW-DF2's. Its new cases are too few for a pass. Of 6 processes that grew the metal, it grew it in 3, but all of those are just old cases with one more dose. In 6 that grew an oxide or a nitride, it grew no metal, but nothing else either. For 7 precursors, its temperatures of decomposition were a mean 219 K from the published ones (42% of the absolute temperature; +162 K with its sign), or 120 K (23%; +40 K) if their carbon can become graphite, against 85 K for guessing their median. Many of the published ones are only upper bounds, and one is disputed. On the old cases, which are no test of the changes, it grew the metal in 19 of the 24 that did (RPBE in 4, and rev-vdW-DF2 in 2 if every adsorbate crowds every other), and wrongly in 3 of the 11 that didn't. It was off by 78 K (16%; +58 K) in 18 lowest reported temperatures of growth, against 47 K for guessing, and by 267 K (50%; +255 K) in 8 of decomposition, or 126 K (24%; +37 K) with graphite, against 86 K. Temperatures outside 50 to 650 °C count as those ends, and without graphite 9 of the 15 precursors didn't decompose below 650 °C. Most of the processes that grew the metal burn the ligands of Ru, Rh or Ir, and none confirms the model's growth from a chloride, or of a silicide or an aluminide. The model also missed our pass mark on published processes for Co, Cu, Ni, Pt, W and four nitrides, with no silicide or aluminide among them. They were listed beforehand, but the model was then changed after runs on closely related cycles, and a few weren't calculated. In rev-vdW-DF2 it grew the metal in 13 of 15 that did (7 if every adsorbate crowds every other, and 4 in RPBE), though two of those were only a Cu precursor's own decomposition. The count stayed at 13 until more of nitrogen's steps were added, which made it 14, but that came after these results had been seen, so the gain is no test. It grew the metal in just 2 of 12 more that had been set aside as poorer tests. It grew a conducting nitride in 2 of 10 that did, and only from 450 °C. Of 28 that gave an oxide, another nitride or nothing, it wrongly grew the conductor in 11 (4 with that crowding), and nothing in 14. With O₂ or O₃ as the only co-reactant, all 12 processes of Co, Cu, Ni and W really gave oxides, but it gave the metal in 7. It was off by a mean 122 K (23% of the absolute temperature; +89 K with its sign) in 11 lowest reported temperatures of growth, most of all on the nitrides, against 79 K for guessing their median. In 11 temperatures of decomposition, many only bounds and none on Cu or Ni, it was off by 264 K (51%; +264 K), or 135 K (26%; +84 K) with graphite, against 66 K. Those figures count as 650 °C the 2 that didn't grow below that, and the 7 that didn't decompose (1 with graphite)."], "members": [{"member": "Ti(C6H6)2", "note": "Any metal from the precursor by itself grows at this compound face's rates, though it would soon cover the face, so such growth may be false. The precursor's carbon has no sink in the model's main runs, so any that stays shuts the face, and limits the growth by assumption. A lack of deposition by the precursor alone, or a window's upper end, is therefore no sign that it's stable. In the other limit, if its carbon can also become graphite with no barrier, which may be too easy, the precursor alone still stops up to 650 °C in rev-vdW-DF2. Other residues, or fragments that don't reach bare C, can still shut the face, so that is no sign of stability either. Growth counts as self-limited at 200 °C in RPBE, though it's unlimited at a lower temperature. Only thresholds tell the two apart, so it may still rise in step with the dose.", "rev-vdW-DF2": 0.0, "r²SCAN+rVV10": 0.0, "optB88-vdW": 0.0, "RPBE": 0.0}, {"member": "Ti(CH3)2Cp2", "note": "The precursor's carbon has no sink in the model's main runs, so any that stays shuts the face, and limits the growth by assumption. A lack of deposition by the precursor alone, or a window's upper end, is therefore no sign that it's stable. In the other limit, if its carbon can also become graphite with no barrier, which may be too easy, the precursor alone still stops up to 650 °C in rev-vdW-DF2. Other residues, or fragments that don't reach bare C, can still shut the face, so that is no sign of stability either. Near or below the simulated amounts of C*, DFT's layers rebuild the face or react, so their saturation is unsure, and a real face may go on reacting.", "rev-vdW-DF2": 0.0, "r²SCAN+rVV10": 0.0, "optB88-vdW": 0.0, "RPBE": 0.0}, {"member": "Ti(CH3)Cl3", "note": "Any metal from the precursor by itself grows at this compound face's rates, though it would soon cover the face, so such growth may be false. The precursor's carbon has no sink in the model's main runs, so any that stays shuts the face, and limits the growth by assumption. A lack of deposition by the precursor alone, or a window's upper end, is therefore no sign that it's stable. In the other limit, if its carbon can also become graphite with no barrier, which may be too easy, the precursor alone first goes on depositing at 425 °C in rev-vdW-DF2. Only bare C atoms and chains become graphite, so any other fragments can jam the face, and delay that by over 100 K. TiCl3 leaves as fast as its vapour pressure in the model allows at 200 °C in r²SCAN+rVV10. That rate is an upper bound, and the pressure can be several powers of ten off, so any etching, onset or end of growth there is unsure. Near or below the simulated amounts of C*, DFT's layers rebuild the face or react, so their saturation is unsure, and a real face may go on reacting.", "rev-vdW-DF2": 0.0, "r²SCAN+rVV10": 0.0, "optB88-vdW": 0.0}, {"member": "Ti(CH3CH(CH3)O)4", "note": "The precursor's carbon has no sink in the model's main runs, so any that stays shuts the face, and limits the growth by assumption. A lack of deposition by the precursor alone, or a window's upper end, is therefore no sign that it's stable. In the other limit, if its carbon can also become graphite with no barrier, which may be too easy, the precursor alone still stops up to 650 °C in rev-vdW-DF2. Other residues, or fragments that don't reach bare C, can still shut the face, so that is no sign of stability either.", "rev-vdW-DF2": 0.0, "r²SCAN+rVV10": 0.0, "optB88-vdW": 0.0, "RPBE": 0.0}, {"member": "Ti(N(CH3)2)2Cl2", "note": "With shared crowding, 50 K. Any metal from the precursor by itself grows at this compound face's rates, though it would soon cover the face, so such growth may be false. The precursor's carbon has no sink in the model's main runs, so any that stays shuts the face, and limits the growth by assumption. A lack of deposition by the precursor alone, or a window's upper end, is therefore no sign that it's stable. In the other limit, if its carbon can also become graphite with no barrier, which may be too easy, the precursor alone first goes on depositing at 300 °C in rev-vdW-DF2. Only bare C atoms and chains become graphite, so any other fragments can jam the face, and delay that by over 100 K. At 275 °C in r²SCAN+rVV10 the cycles don't settle, but swing, and their mean is given. Such swings need the model's uniform layer, and may not be real.", "rev-vdW-DF2": 0.0, "r²SCAN+rVV10": 0.0, "optB88-vdW": 0.0}, {"member": "Ti(N(CH3)2)4", "note": "The precursor's carbon has no sink in the model's main runs, so any that stays shuts the face, and limits the growth by assumption. A lack of deposition by the precursor alone, or a window's upper end, is therefore no sign that it's stable. In the other limit, if its carbon can also become graphite with no barrier, which may be too easy, the precursor alone still stops up to 650 °C in rev-vdW-DF2. Other residues, or fragments that don't reach bare C, can still shut the face, so that is no sign of stability either.", "rev-vdW-DF2": 0.0, "r²SCAN+rVV10": 0.0, "optB88-vdW": 0.0, "RPBE": 0.0}, {"member": "TiCl4", "note": "TiCl3 leaves as fast as its vapour pressure in the model allows at 200 °C in rev-vdW-DF2; 225 °C in optB88-vdW. That rate is an upper bound, and the pressure can be several powers of ten off, so any etching, onset or end of growth there is unsure. Up to 400 °C the film is etched as TiCl3 in only some functionals (325 to 400 °C in RPBE), so that may be their error.", "rev-vdW-DF2": 0.0, "r²SCAN+rVV10": 0.0, "optB88-vdW": 0.0}, {"member": "TiCpCl3", "note": "The precursor's carbon has no sink in the model's main runs, so any that stays shuts the face, and limits the growth by assumption. A lack of deposition by the precursor alone, or a window's upper end, is therefore no sign that it's stable. In the other limit, if its carbon can also become graphite with no barrier, which may be too easy, the precursor alone still stops up to 650 °C in rev-vdW-DF2. Other residues, or fragments that don't reach bare C, can still shut the face, so that is no sign of stability either.", "rev-vdW-DF2": 0.0, "r²SCAN+rVV10": 0.0, "optB88-vdW": 0.0, "RPBE": 0.0}, {"member": "TiF4", "note": "With shared crowding, 25 K. TiF3 leaves as fast as its vapour pressure in the model allows at 375 to 500 °C in r²SCAN+rVV10; 325 to 400 °C in optB88-vdW. That rate is an upper bound, and the pressure can be several powers of ten off, so any etching, onset or end of growth there is unsure. Whether the film grows up to 400 °C in rev-vdW-DF2 is reversed if a metal atom can join or leave the film with one halogen, as at a kink. In rev-vdW-DF2 at 375 to 400 °C a dose converts or removes nearly all of the main solid in the one layer within reach, so with a deeper reach it might go on.", "rev-vdW-DF2": 0.0, "r²SCAN+rVV10": 0.0, "optB88-vdW": 0.0}, {"member": "TiI4", "note": "TiI3 (which is assumed to be as volatile as TiBr3) leaves as fast as its vapour pressure in the model allows at 200 °C in r²SCAN+rVV10; 225 °C in optB88-vdW. That rate is an upper bound, and the pressure can be several powers of ten off, so any etching, onset or end of growth there is unsure. Up to 400 °C the film is etched as TiI3 (which is assumed to be as volatile as TiBr3) in only some functionals (400 °C in RPBE), so that may be their error. At 250 °C in r²SCAN+rVV10; 200 to 225 °C in optB88-vdW; 175 °C in RPBE the face grows under a layer of TiI3*, whose volatility is assumed and whose size is rough, so that growth may be false.", "rev-vdW-DF2": 0.0}]}]}